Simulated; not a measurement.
{"formula": "Ba2Sc2P2O", "space_group": "I4/mmm", "property": "magnetic ground state among collinear orders", "method": {"name": "r²SCAN+rVV10", "program": "dft", "known_error": "On metals with no moment on V to Ni or in an f shell in our tests, it told rightly whether a magnet has a net moment or is an antiferromagnet in 4 of 7, gave moments to 7 of 18 that have no magnetic order, and made weak magnets' moments several times too large. Its competing phases and elements may have used one too. Put on one zero, their energies agreed within 0.13 meV per atom in nine of ten, but about one magnetic run in fifty ended in another state."}, "notes": ["The moments are spins alone, and a site's is that within a sphere whose radius is about 0.4 of its atom's shortest bond."], "caution": "Some of these results are doubtful; see the notes after them.", "structure": {"cell": {"a": 4.224, "c": 20.972}, "sites": [["Ba", "4e", 0, 0, 0.1524], ["Sc", "4c", 0, 0.5, 0], ["P", "4e", 0, 0, 0.4143], ["O", "2a", 0, 0, 0]], "relaxed_in": "r²SCAN+rVV10", "starting_structure": "a guess, made by putting other elements into another crystal's structure, and relaxing or resizing it with learned potentials"}, "values": {"magnetic_order": "ferromagnetic", "kind_of_order_is_decided_in_this_method": false, "net_moment_μB_per_formula_unit": 0.72, "magnetisation_T": 0.045, "site_moments_μB": {"Ba": 0.05}, "spin_polarisation_at_fermi_level_percent": -10, "list_of_orders": [{"order": "parallel spins", "energy_meV_per_magnetic_atom": 0}, {"order": "no moments", "energy_meV_per_magnetic_atom": 11.1}]}, "ground_state": {"method": "r²SCAN+rVV10", "program": "dft", "energy_above_hull_meV_per_atom": 0}, "notes_on_the_results": {"notes": ["By their coarse meshes of k-points, the list's energies can be several meV off.", "The polarisation is averaged over about 0.1 eV, and is negative since it favours the minority spin.", "The crystal's relaxation moved far from the starting structure.", "The magnetic order is undecided, since no order with opposed spins was tried. The values are for parallel spins. DFT often gives a metal weak moments that the real one lacks, so this one's may not be real.", "This is the lowest state found from two collinear starts. The list's distances and energies, per Ba, are from rougher runs with fewer k-points, on the structure relaxed from parallel spins. With the two compared states relaxed and with the full k-points, the best other state lies 6.3 meV per Ba higher. Most of the moment lies outside the spheres of the atoms that count as magnetic, so these energies aren't couplings between those atoms' spins."]}}